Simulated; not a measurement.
{"property": "how strain changes a point defect's energies", "host": "zircon-type HfSiO4", "formula": "HfSiO4", "defect": "P on a site of Si paired with an interstitial H", "symbol": "P_Si–H_i", "method": "Plane-wave PAW DFT, in a supercell of 180 sites with one k-point away from Γ, Gaussian smearing of 0.01 eV and no symmetry, at 0 K and without vibrations, dispersion or spin–orbit coupling. Each charge starts from its own lowest site, structure and spin, which a search of many sites, rebonded shapes and random moves had found in r²SCAN and HSE06, without strain and with an older build. HSE06 relaxed the atoms to 0.005 eV/Å without strain, and to 0.01 at each strain of the series. DD-r²SCAN and r²SCAN each moved the atoms again, without strain. Each method has its own lattice and elastic constants, and its cutoff's middle is 510 eV in HSE06, 570 eV in DD-r²SCAN and 570 eV in r²SCAN. DD-r²SCAN is a dielectric-dependent global hybrid on r²SCAN, whose 26.9% of exact exchange is the inverse of r²SCAN's optical permittivity. Each relaxed cell was searched for lower electronic states. A strained one starts from the unstrained structure and magnetic order, so another form may come lower under strain. Dipoles come from the stress less the perfect supercell's, averaged over the defect's own symmetry. Charged formation energies have Kumagai and Oba's correction, with r²SCAN's static permittivity and its slope in the strain. Their dipoles take the band edge's own slope, in place of the program's estimated offset.", "known_error": "Against measurements, and as a share of their mean size, HSE06 missed the volumes of 12 dopants in Si, Ge, GaAs and diamond by 20% on average, the pressure shifts of 16 levels in Si, Ge, GaAs and InP by 19%, and the traceless dipoles of 6 defects in Si and diamond by 26%, with every clear sign right. Most of those levels' shifts are largely the band's own. No other host was checked, and so no oxide or nitride.", "definitions": "Strain and stress are positive in tension. The conventional cell's a lies along x and its b in the plane of x and y, and tensors are listed as xx, yy, zz, yz, xz and xy. The elastic dipole is minus the formation energy's slope in the strain, with the atoms' chemical potentials fixed. The relaxation volume is that energy's slope in the pressure, where 1 Å³ is 6.24 meV/GPa. It's the crystal's change of volume at a fixed number of sites. An atom's listed neighbours are only its nearest, and may leave out bonds that are over about a tenth longer. A charged defect's values depend on where its electrons go, and have the Fermi level tied to the valence band's top unless they name the conduction band. Where a strain splits either edge, dipoles and slopes take its mean, while the series takes the highest valence state and the lowest conduction one. Under biaxial strain the crystal is a film on the named plane with a free face, and under uniaxial stress a bar along the named direction with free sides, both by linear elasticity. Slopes are for the printed orientation under each equivalent plane or direction. The series takes at each sign the one that lowers the energy most, as if the defect could turn. Each charge is oriented and turned by itself, so the difference of two charges' printed slopes needn't be a level's. The values hold only for the printed form and its copies under the host's symmetry. Any form on an unlike site or along an unlike bond wasn't strained, though it can lie close in energy and have slopes of the other sign.", "notes": ["At the charge +2: In the search this pair lay above its separated parts at every Fermi level, so it isn't bound, and would last only while they can't move.", "By the search it can also take the charge -6 and -4, at which it wasn't strained."], "host_crystal": {"space_group": "I4_1/amd", "a_b_c_Å": {"HSE06": [6.591, 6.591, 5.958], "DD-r²SCAN": [6.552, 6.552, 5.937], "r²SCAN": [6.581, 6.581, 5.971]}, "volume_per_atom_Å3": {"HSE06": 10.78, "DD-r²SCAN": 10.62, "r²SCAN": 10.78}, "bulk_modulus_GPa": {"HSE06": 231, "DD-r²SCAN": 248, "r²SCAN": 235}, "elastic_constants_in_HSE06_GPa": {"C11": 438, "C12": 66, "C13": 155, "C33": 507, "C44": 116, "C66": 53}, "band_gap_eV": {"HSE06": 7.24, "DD-r²SCAN": 8.67, "r²SCAN": 5.99}, "gap_under_pressure_meV_per_GPa": {"HSE06": 24.6, "DD-r²SCAN": 24.3, "r²SCAN": 24.8}, "dipole_to_add_per_unit_charge_for_the_conduction_band_in_HSE06_eV": [5.8, 5.8, 5.3, 0.0, 0.0, 0.0]}, "states": [{"charge": 2, "net_spin_μB": 0, "structure_in_HSE06": {"point_group_within_0.1_Å": "1", "in_words": "One P has 4 O at 1.53 to 1.54 Å, and lies on a site of Si, which in the perfect crystal has 4 neighbours at a mean 1.62 Å. One H lies between the sites, with 1 O at 0.98 Å.", "nearest_atoms_Å": ["H 0.70 1.03 -0.30", "P -0.69 -1.03 0.30", "O 0.55 1.99 -0.24", "O -0.66 -2.20 1.27", "O -1.85 -1.05 -0.70", "O -0.71 0.15 1.29", "O 0.50 -0.92 -0.68"]}, "Bader_charges_and_volumes_in_HSE06": "P +3.89 e and 2.7 Å³; H +0.64 e and 1.4 Å³; the perfect host's Hf +2.85 e and 9.4 Å³; the perfect host's O -1.54 e and 13.1 Å³; the perfect host's Si +3.30 e and 2.8 Å³", "elastic_dipole_eV": {"HSE06": [5.6, -0.5, -1.1, 0.5, -0.7, 0.6], "DD-r²SCAN": [5.5, -0.6, -1.5, 0.4, -0.7, 0.6], "r²SCAN": [5.4, -0.5, -1.4, 0.4, -0.7, 0.6]}, "relaxation_volume_Å3": {"HSE06": 1.2, "DD-r²SCAN": 1.0, "r²SCAN": 1.1}, "relaxation_volume_with_the_Fermi_level_at_the_conduction_band_Å3": {"HSE06": 9.1, "DD-r²SCAN": 8.8, "r²SCAN": 9.0}, "slopes_of_the_formation_energy": {"meV_per_%_of_biaxial_strain": {"(0 0 1)": {"HSE06": -57, "DD-r²SCAN": -58, "r²SCAN": -57}}, "meV_per_%_of_strain_under_uniaxial_stress": {"[1 0 0]": {"HSE06": -59, "DD-r²SCAN": -60, "r²SCAN": -58}, "[0 1 0]": {"HSE06": 5, "DD-r²SCAN": 5, "r²SCAN": 4}}}}, {"charge": 0, "net_spin_μB": 0, "structure_in_HSE06": {"point_group_within_0.1_Å": "m", "in_words": "One P has 1 H at 1.39 Å and 4 O at 1.60 to 1.66 Å, and lies 0.23 Å from a site of Si, which in the perfect crystal has 4 neighbours at a mean 1.62 Å. One H lies between the sites, with 1 P at 1.39 Å.", "nearest_atoms_Å": ["P 0.00 0.62 0.32", "H 0.00 -0.62 -0.32", "O -1.22 1.03 -0.63", "O 1.22 1.04 -0.63", "O 0.00 -0.34 1.63", "O 0.00 1.90 1.38"]}, "Bader_charges_and_volumes_in_HSE06": "P +3.71 e and 3.0 Å³; H -0.64 e and 4.9 Å³", "elastic_dipole_eV": {"HSE06": [0.7, -1.3, 1.3, -3.7, 0.0, 0.0], "DD-r²SCAN": [0.6, -1.6, 1.3, -3.8, 0.0, 0.0], "r²SCAN": [0.7, -1.3, 1.6, -3.8, 0.0, 0.0]}, "relaxation_volume_Å3": {"HSE06": 0.0, "DD-r²SCAN": -0.1, "r²SCAN": 0.1}, "slopes_of_the_formation_energy": {"meV_per_%_of_biaxial_strain": {"(0 0 1)": {"HSE06": 14, "DD-r²SCAN": 18, "r²SCAN": 16}}, "meV_per_%_of_strain_under_uniaxial_stress": {"[1 0 0]": {"HSE06": -4, "DD-r²SCAN": -3, "r²SCAN": -3}, "[0 1 0]": {"HSE06": 17, "DD-r²SCAN": 20, "r²SCAN": 18}}}}, {"charge": -2, "net_spin_μB": 0, "structure_in_HSE06": {"point_group_within_0.1_Å": "1", "in_words": "One H lies between the sites, with 1 Si at 1.54 Å and 1 Si at 1.80 Å. One P lies between the sites, with 3 O at 1.56 to 1.59 Å and 1 Si at 2.29 Å. A site of Si, which in the perfect crystal has 4 neighbours at a mean 1.62 Å, is empty, with 4 O at 1.58 to 1.78 Å from its middle. The host's other largest moves are O by 0.42 Å, O by 0.37 Å and Si by 0.31 Å.", "nearest_atoms_Å": ["P 0.47 -0.26 -0.38", "H -1.03 1.53 1.26", "Si 0.34 1.80 0.62", "O 0.52 -0.05 -1.92", "O -0.65 -1.20 0.22", "O 1.70 -1.08 0.20", "O 0.56 -2.55 -2.12", "Si -2.60 1.96 2.05", "O -0.66 2.31 -0.69", "O 0.89 0.79 1.95"]}, "Bader_charges_and_volumes_in_HSE06": "H -0.73 e and 5.8 Å³; P +2.36 e and 7.0 Å³", "elastic_dipole_eV": {"HSE06": [6.1, 8.5, 23.2, -1.4, 5.9, 1.7], "DD-r²SCAN": [6.0, 7.9, 23.3, -1.6, 6.0, 1.7], "r²SCAN": [6.0, 8.1, 22.9, -1.4, 6.2, 1.7]}, "relaxation_volume_Å3": {"HSE06": 7.5, "DD-r²SCAN": 6.9, "r²SCAN": 7.3}, "relaxation_volume_with_the_Fermi_level_at_the_conduction_band_Å3": {"HSE06": -0.4, "DD-r²SCAN": -0.9, "r²SCAN": -0.7}, "slopes_of_the_formation_energy": {"meV_per_%_of_biaxial_strain": {"(0 0 1)": {"HSE06": -4, "DD-r²SCAN": 3, "r²SCAN": 1}}, "meV_per_%_of_strain_under_uniaxial_stress": {"[1 0 0]": {"HSE06": 11, "DD-r²SCAN": 11, "r²SCAN": 12}, "[0 1 0]": {"HSE06": -15, "DD-r²SCAN": -9, "r²SCAN": -11}}}}], "levels": [{"transition": "(+2/0)", "above_the_valence_band_eV": {"HSE06": 4.26, "DD-r²SCAN": 5.05, "r²SCAN": 3.35}, "growth_of_its_distance_from_the_valence_band_meV_per_GPa": {"HSE06": -4, "DD-r²SCAN": -3, "r²SCAN": -3}, "growth_of_its_distance_from_the_conduction_band_meV_per_GPa": {"HSE06": 28, "DD-r²SCAN": 28, "r²SCAN": 28}}, {"transition": "(0/-2)", "above_the_valence_band_eV": {"HSE06": 6.02, "DD-r²SCAN": 6.96, "r²SCAN": 5.14}, "growth_of_its_distance_from_the_valence_band_meV_per_GPa": {"HSE06": 23, "DD-r²SCAN": 22, "r²SCAN": 22}, "growth_of_its_distance_from_the_conduction_band_meV_per_GPa": {"HSE06": 1, "DD-r²SCAN": 3, "r²SCAN": 2}}], "agreement_of_the_methods": "Each of the defect's volumes and slopes has 3 methods. Of the 12 that aren't close to zero, they agree on every sign, and their range is a median 9% of the largest size. They agree on the order of the charges' volumes.", "series_in_HSE06": {"hydrostatic_pressure": {"volume_change_%": [-1.5, 0.0, 1.5], "pressure_GPa": [3.61, 0.0, -3.33], "band_gap_eV": [7.323, 7.238, 7.152], "charge_+2": {"change_in_formation_energy_meV": [28, 0, -28], "the_same_at_the_conduction_band_meV": [198, 0, -201], "mean_distance_from_P_to_its_4_nearest_O_Å": [1.531, 1.535, 1.539], "mean_distance_from_H_to_its_1_nearest_O_Å": [0.981, 0.98, 0.979]}, "charge_0": {"change_in_formation_energy_meV": [-1, 0, -3], "mean_distance_from_P_to_its_1_nearest_H_Å": [1.387, 1.388, 1.389], "mean_distance_from_H_to_its_1_nearest_P_Å": [1.387, 1.388, 1.389]}, "charge_-2": {"change_in_formation_energy_meV": [148, 0, -169], "mean_distance_from_H_to_its_1_nearest_Si_Å": [1.545, 1.542, 1.538], "mean_distance_from_P_to_its_3_nearest_O_Å": [1.571, 1.575, 1.579]}, "(+2/0)_above_the_valence_band_eV": [4.244, 4.259, 4.272], "(0/-2)_above_the_valence_band_eV": [6.093, 5.936]}, "biaxial_strain_on_(0 0 1)": {"strain_%": [-2.0, -1.0, 0.0, 1.0, 2.0], "stress_GPa": [-9.11, -4.33, 0.0, 3.88, 7.31], "volume_change_per_unit_strain": 1.39, "band_gap_eV": [7.374, 7.32, 7.238, 7.15, 7.062], "rise_of_the_valence_top_beyond_its_mean_slope_meV": [-2, 1, 0, 5, 11], "charge_+2": {"change_in_formation_energy_meV": [102, 60, 0, -54, -111], "the_same_at_the_conduction_band_meV": [374, 223, 0, -231, -464], "mean_distance_from_P_to_its_4_nearest_O_Å": [1.53, 1.533, 1.535, 1.537, 1.539], "mean_distance_from_H_to_its_1_nearest_O_Å": [0.983, 0.981, 0.98, 0.979, 0.978]}, "charge_0": {"change_in_formation_energy_meV": [-46, -18, 0, 9, 8], "mean_distance_from_P_to_its_1_nearest_H_Å": [1.385, 1.387, 1.388, 1.389, 1.391], "mean_distance_from_H_to_its_1_nearest_P_Å": [1.385, 1.387, 1.388, 1.389, 1.391]}, "charge_-2": {"change_in_formation_energy_meV": [-25, -9, 0, -20, -61], "mean_distance_from_H_to_its_1_nearest_Si_Å": [1.552, 1.548, 1.542, 1.532, 1.523], "mean_distance_from_P_to_its_3_nearest_O_Å": [1.569, 1.572, 1.575, 1.578, 1.58]}, "(+2/0)_above_the_valence_band_eV": [4.185, 4.22, 4.259, 4.29, 4.319]}, "uniaxial_stress_along_[1 0 0]_unless_another_is_named": {"strain_%": [-1.0, 0.0, 1.0], "stress_GPa": [-4.05, 0.0, 3.74], "volume_change_per_unit_strain": 0.66, "band_gap_eV": [7.277, 7.238, 7.197], "charge_+2": {"direction": ["[0 1 0]", null, "[1 0 0]"], "change_in_formation_energy_meV": [-5, 0, -61], "the_same_at_the_conduction_band_meV": [72, 0, -144], "mean_distance_from_P_to_its_4_nearest_O_Å": [1.534, 1.535, 1.536], "mean_distance_from_H_to_its_1_nearest_O_Å": [0.981, 0.98, 0.98]}, "charge_0": {"direction": ["[0 1 0]", null, "[1 0 0]"], "change_in_formation_energy_meV": [-20, 0, -4], "mean_distance_from_P_to_its_1_nearest_H_Å": [1.387, 1.388, 1.388], "mean_distance_from_H_to_its_1_nearest_P_Å": [1.387, 1.388, 1.388]}, "charge_-2": {"direction": ["[1 0 0]", null, "[0 1 0]"], "change_in_formation_energy_meV": [-15, 0, -26], "mean_distance_from_H_to_its_1_nearest_Si_Å": [1.546, 1.542, 1.541], "mean_distance_from_P_to_its_3_nearest_O_Å": [1.574, 1.575, 1.577]}, "(+2/0)_above_the_valence_band_eV": [4.252, 4.259, 4.287]}}, "run_times": ["HSE06 relaxation and search for lower states of the perfect supercell, in the DFT code (180 atoms): 38 s on one H200.", "HSE06 relaxation and search for lower states, in the DFT code, 3 runs (181 atoms): 43 to 51 s each on one H100.", "HSE06 relaxations and searches for lower states under strain of the perfect supercell, in the DFT code, 4 runs (180 atoms): 69 to 143 s each on one H200.", "HSE06 relaxations and searches for lower states under strain, in the DFT code, 3 runs (181 atoms): 306 to 310 s each on one H100.", "DD-r²SCAN relaxation and search for lower states of the perfect supercell, in the DFT code (180 atoms): 55 s on one H200.", "DD-r²SCAN relaxation and search for lower states, in the DFT code, 3 runs (181 atoms): 61 to 69 s each on one H100.", "r²SCAN relaxation and search for lower states of the perfect supercell, in the DFT code (180 atoms): 201 s on 16 vCPUs (AMD EPYC).", "r²SCAN relaxation and search for lower states, in the DFT code, 3 runs (181 atoms): 161 to 486 s each on 16 vCPUs (AMD EPYC, Intel Xeon)."]}